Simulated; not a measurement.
{"material": "P4₂/mnm IrO₂(101) on Fm-3m Li₂O(111)", "family": "metals on semiconductors and insulators", "design": {"substrate": "Li2O", "film": "IrO2", "fit": 1}, "method": "One abrupt interface between two stoichiometric slabs in vacuum, at 0 K, with the film strained to the substrate. Indices are on the axes of each space group's standard setting. Each crystal was relaxed beforehand in r²SCAN+rVV10 in VASP. The learned potential PET-MAD ranked its faces and endings, and with D3 chose the arrangement, and but for magnetic metals and some other magnets set the film's thinning and inner displacements and each slab's far face, which DFT holds as they are. r²SCAN+rVV10 in our DFT code (PAW, 480 eV, dipole correction) relaxed up to 6 Å on each side of the interface, and the same atoms of each slab alone, for up to three pairs of endings. The values are those of the pair with the highest work of separation less the cost of its two cuts, which is the potential's less what the bare slabs gain in DFT. Band edges are those of the unstrained bulk crystals in HSE06, plus any spin–orbit shift from r²SCAN in VASP, lined up by the atoms' potentials in each slab's middle, and followed to the interface along any field there.", "check_against_measurements": {"summary": "The barriers were compared with published measurements on 249 pairs, whatever face was measured and with a pair's two barriers related by its measured gap, and were 0.45 eV off for electrons and 0.53 for holes (root mean square), with the largest misses on wide gaps. Their differences between two substrates under one metal beat predicting none, though for electrons only narrowly without the gaps of over 5 eV, but those between two metals on one substrate didn't: they were 0.44 eV off against 0.38, though 70% of those measured at 0.2 eV or more had the right sign. The works were compared with those of 62 pairs, mostly from liquid drops on ceramics or glass and then raised by 28% (the median by which the solid metals' calculated surface energies exceed their liquids' measured surface tensions), and were 0.76 J/m² too high on average, most of all on nitrides, SiC and diamond, and their differences were worse than predicting none (1.04 against 0.54 J/m²). The dipole is unchecked. Where two metals' barriers were calculated to differ by 0.65 eV or more, the measured difference was typically a third of that, so a ranking of metals is the calculation's, and may not hold in real contacts. The 25 electron barriers that were calculated at 0.6 eV or less, with 1.5 eV or more for holes, were 0.5 eV too low on average. About a fifth of the library was added after this comparison: most of its magnets, ordered alloys and semimetals, every crystal of over 24 atoms, and those with Pr, Nd or a noble gas. Eleven electron barriers with those metals, seven of them Cr's, were then 0.77 eV off, or 0.43 without Cr on BN, which was 2.2 eV too low. Three more were stopped unfinished.", "properties": {"electron barrier": {"bar": "missed, with an error in a change of substrate of 0.63 eV, against a bar of 0.40 and 1.31 for predicting no change", "least_change_taken_as_resolved": "0.65 eV"}, "hole barrier": {"bar": "missed, with an error in a change of substrate of 0.80 eV, against a bar of 0.40 and 1.71 for predicting no change", "least_change_taken_as_resolved": "0.8 eV"}}, "failed": {"a barrier's change between two metals on one substrate": "an error of 0.44 eV, against a bar of 0.40 and 0.38 for predicting no change", "work of separation": "an error in a change of 1.04 J/m², against a bar of 0.45 and 0.54 for predicting no change"}}, "known_limit": "Against measurements of liquid metals on crystals with a gap, this method's works of separation did worse than predicting no change. They are those of ideal, clean faces, and can be many times the measured ones, above all on diamond, SiC and nitrides. Our DFT code often warns that a k-mesh, which is shifted off Γ, lacks the crystal's symmetry. For 107 bulk crystals with that warning, the HSE06 gaps were within 0.1 eV of VASP's. Its effect on the slabs is untested.", "warnings": ["Nothing tests how far the two crystals would react in time, or whether this interface could be grown. Other faces, endings or oxygen contents can give very different values."], "caution": "Some of these results are doubtful; see the notes after them.", "substrate": {"formula": "Li2O", "space_group": "Fm-3m", "lattice_lengths_A": [4.565, 4.565, 4.565], "face": "(111)", "cells_in_the_ending": 1, "outer_planes_before_relaxing": "Li, O at 0.7 Å, Li at 1.3 Å, Li at 2.6 Å", "on_the_relaxed_bare_face": "each element's outermost atom lies at a depth of 0.0 Å for Li and 0.6 Å for O", "hse06_gap_eV": 6.67, "r2scan_rvv10_gap_without_spin_orbit_coupling_eV": 5.72, "spin_orbit_coupling_included": false, "bare_ionisation_energy_eV": 4.97, "bare_electron_affinity_eV": -1.69}, "film": {"formula": "IrO2", "space_group": "P4_2/mnm", "lattice_lengths_A": [4.47, 4.47, 3.159], "face": "(101)", "cells_in_the_ending": 1, "outer_planes_before_relaxing": "O₂, Ir₂ at 0.8 Å, O₂ at 1.6 Å, O₂ at 2.6 Å", "on_the_relaxed_bare_face": "each element's outermost atom lies at a depth of 0.0 Å for O and 0.8 Å for Ir", "note": "The lattice lengths are the unstrained crystal's, and the bare levels the strained film's.", "bare_work_function_eV": 5.45}, "fit": "3 cells of IrO₂(101) on 8 of Li₂O(111), with [10-1] along [1-21], in 72.2 Å² and 258 atoms; the film is strained by +2.1% and −3.7% in the plane and +0.7% along its normal", "values": {"electron_barrier_eV": 4.43, "hole_barrier_eV": 2.24, "work_of_separation_J_per_m2": 1.29, "shortest_distance_across_A": 1.81, "interface_dipole_eV": 2.72}, "standard_errors": {}, "definitions": {"electron_barrier_eV": "The substrate's conduction edge less the Fermi level.", "hole_barrier_eV": "The Fermi level less the substrate's valence edge.", "work_of_separation_J_per_m2": "The energy to part the interface into two relaxed slabs, with the film still strained.", "shortest_distance_across_A": "The shortest distance between an atom of the substrate and one of the film.", "interface_dipole_eV": "How far joining raises the film's levels against the substrate's, from where a common vacuum level puts them."}, "search": ["the learned potential PET-MAD, with D3's dispersion, relaxed 32 placings, and has a work of separation of 1.45 J/m² for this one", "Li₂O ends, before relaxing and in one cell of its face, in Li, O at 0.7 Å, Li at 1.3 Å, Li at 2.6 Å", "IrO₂ ends, before relaxing and in one cell of its face, in O₂, Ir₂ at 0.8 Å, O₂ at 1.6 Å, O₂ at 2.6 Å"], "other_endings": [], "bonding": "shortest distance across 1.81 Å (O–Li, the film's atom first); contacts within 1.17 times their covalent radii and 0.7 Å of both atoms' shortest: O–Li 16.6 per nm² at 1.81–2.12 Å, Ir–O 5.5 per nm² at 2.02–2.18 Å, Ir–Li 2.8 per nm² at 2.46 Å", "structure": {"cell_A": [[0.0, 5.591, 0.0], [-12.911, 0.0, 0.0], [0.0, 0.0, 44.8]], "symbols": "Li O Li Li O Li Li O Li Li O Li Li O Li Li O Li Li O Li Li O Li Li O Li Li O Li Li O Li Li O Li Li O Li Li O Li Li O Li Li O Li Li O Li Li O Li Li O Li Li O Li Li O Li Li O Li Li O Li Li O Li Li O Li Li O Li Li O Li Li O Li Li O Li Li O Li Li O Li Li O Li Li O Li Li O Li Li O Li Li O Li Li O Li Li O Li Li O Li Li O Li Li O Li Li O Li Li O Li Li O Li Li O Li Li O Li Li O Li Li O Li Li O Li Li O Li Li O Li Li O Li Li O Li Li O Li Li O Li Li O Li O O Ir Ir O O O O Ir Ir O O O O Ir Ir O O O O Ir Ir O O O O Ir Ir O O O O Ir Ir O O O O Ir Ir O O O O Ir Ir O O O O Ir Ir O O O O Ir Ir O O O O Ir Ir O O O O Ir Ir O O O O Ir Ir O O O O Ir Ir O O O O Ir Ir O O", "substrate_atoms": 168, "positions_from_the_learned_potential_A": [[-9.68, 1.86, 7.02], [-11.29, 2.79, 7.65], [-8.06, 0.93, 8.31], [-11.3, 2.79, 9.62], [-8.06, 0.93, 10.27], [-9.68, 1.86, 10.92], [-8.07, 0.93, 12.23], [-9.68, 1.86, 12.89], [-11.3, 2.8, 13.54], [-9.68, 1.86, 14.86], [-11.3, 2.8, 15.52], [-8.07, 0.93, 16.18], [-11.3, 2.8, 17.5], [-8.07, 0.93, 18.16], [-9.68, 1.86, 18.82], [-8.06, 0.92, 20.1], [-9.77, 1.89, 20.78], [-11.37, 2.78, 21.36], [-9.67, 1.84, 22.9], [-9.52, 5.57, 23.21], [-8.0, 1.03, 23.95], [-11.3, 4.66, 7.02], [-12.91, 5.59, 7.65], [-9.68, 3.73, 8.31], [-12.91, 5.59, 9.62], [-9.68, 3.73, 10.27], [-11.3, 4.66, 10.92], [-9.68, 3.73, 12.23], [-11.3, 4.66, 12.89], [0.0, 5.59, 13.54], [-11.3, 4.66, 14.86], [0.0, 5.59, 15.52], [-9.68, 3.73, 16.18], [0.0, 5.59, 17.5], [-9.68, 3.73, 18.16], [-11.3, 4.66, 18.82], [-9.7, 3.73, 20.13], [-11.37, 4.64, 20.87], [-0.06, 0.01, 21.42], [-11.13, 4.7, 23.13], [-10.95, 2.74, 24.31], [-9.29, 3.77, 24.09], [-6.45, 1.86, 7.02], [-8.07, 2.79, 7.65], [-4.84, 0.93, 8.31], [-8.07, 2.79, 9.62], [-4.84, 0.93, 10.27], [-6.45, 1.86, 10.92], [-4.84, 0.93, 12.23], [-6.46, 1.86, 12.89], [-8.07, 2.8, 13.54], [-6.46, 1.86, 14.86], [-8.07, 2.8, 15.52], [-4.84, 0.93, 16.18], [-8.07, 2.8, 17.5], [-4.84, 0.93, 18.16], [-6.46, 1.86, 18.82], [-4.83, 0.94, 20.13], [-6.45, 1.86, 20.67], [-8.12, 2.79, 21.37], [-6.51, 1.9, 22.58], [-6.52, 0.03, 23.23], [-5.23, 0.97, 24.09], [-8.07, 4.66, 7.02], [-9.68, 5.59, 7.65], [-6.45, 3.73, 8.31], [-9.68, 5.59, 9.62], [-6.45, 3.73, 10.27], [-8.07, 4.66, 10.92], [-6.46, 3.73, 12.23], [-8.07, 4.66, 12.89], [-9.68, 5.59, 13.54], [-8.07, 4.66, 14.86], [-9.68, 5.59, 15.52], [-6.46, 3.73, 16.18], [-9.68, 5.59, 17.5], [-6.46, 3.73, 18.16], [-8.07, 4.66, 18.82], [-6.46, 3.72, 20.1], [-8.07, 4.66, 20.67], [-9.7, 0.01, 21.41], [-8.02, 4.7, 22.58], [-8.01, 2.83, 23.23], [-6.53, 3.82, 23.94], [-3.23, 1.86, 7.02], [-4.84, 2.79, 7.65], [-1.61, 0.93, 8.31], [-4.84, 2.79, 9.62], [-1.61, 0.93, 10.27], [-3.23, 1.86, 10.92], [-1.61, 0.93, 12.23], [-3.23, 1.86, 12.89], [-4.84, 2.8, 13.54], [-3.23, 1.86, 14.86], [-4.84, 2.8, 15.52], [-1.61, 0.93, 16.18], [-4.84, 2.8, 17.5], [-1.61, 0.93, 18.16], [-3.23, 1.86, 18.82], [-1.6, 0.95, 20.12], [-3.15, 1.85, 20.87], [-4.83, 2.81, 21.41], [-3.4, 1.93, 23.12], [-3.58, 5.53, 24.32], [-2.11, 0.82, 25.05], [-4.84, 4.66, 7.02], [-6.45, 5.59, 7.65], [-3.22, 3.73, 8.31], [-6.46, 5.59, 9.62], [-3.22, 3.73, 10.27], [-4.84, 4.66, 10.92], [-3.23, 3.73, 12.23], [-4.84, 4.66, 12.89], [-6.46, 5.59, 13.54], [-4.84, 4.66, 14.86], [-6.46, 5.59, 15.52], [-3.23, 3.73, 16.18], [-6.46, 5.59, 17.5], [-3.23, 3.73, 18.16], [-4.84, 4.66, 18.82], [-3.21, 3.72, 20.14], [-4.76, 4.69, 20.78], [-6.41, 5.59, 21.37], [-4.86, 4.64, 22.89], [-5.01, 2.78, 23.2], [-4.28, 3.15, 24.82], [-12.91, 1.86, 7.02], [-1.61, 2.79, 7.65], [-11.29, 0.93, 8.31], [-1.61, 2.79, 9.62], [-11.29, 0.93, 10.27], [-12.91, 1.86, 10.92], [-11.3, 0.93, 12.23], [-0.0, 1.86, 12.89], [-1.61, 2.8, 13.54], [-0.0, 1.86, 14.86], [-1.61, 2.8, 15.52], [-11.3, 0.93, 16.18], [-1.61, 2.8, 17.5], [-11.3, 0.93, 18.16], [-0.0, 1.86, 18.82], [-11.31, 0.92, 20.14], [-0.01, 1.85, 20.79], [-1.55, 2.81, 21.42], [-12.32, 1.54, 24.15], [-12.01, 5.43, 24.59], [-10.25, 0.34, 24.83], [-1.61, 4.66, 7.02], [-3.23, 5.59, 7.65], [-12.91, 3.73, 8.31], [-3.23, 5.59, 9.62], [-12.91, 3.73, 10.27], [-1.61, 4.66, 10.92], [-0.0, 3.73, 12.23], [-1.61, 4.66, 12.89], [-3.23, 5.59, 13.54], [-1.61, 4.66, 14.86], [-3.23, 5.59, 15.52], [-0.0, 3.73, 16.18], [-3.23, 5.59, 17.5], [-0.0, 3.73, 18.16], [-1.61, 4.66, 18.82], [-0.01, 3.74, 20.11], [-1.6, 4.65, 20.78], [-3.15, 5.57, 21.35], [-2.2, 4.33, 24.18], [-2.52, 2.63, 24.59], [-12.42, 3.62, 25.06], [-3.16, 2.38, 37.78], [-2.76, 5.18, 37.78], [-2.0, 1.11, 36.95], [-3.92, 3.9, 36.95], [-4.93, 5.51, 36.13], [-5.3, 2.71, 36.13], [-3.17, 4.16, 35.15], [-2.74, 1.37, 35.15], [-1.86, 2.96, 34.35], [-4.05, 0.16, 34.35], [-4.9, 1.75, 33.51], [-5.32, 4.54, 33.51], [-3.15, 0.39, 32.57], [-2.76, 3.18, 32.57], [-1.88, 4.77, 31.73], [-4.03, 1.98, 31.74], [-4.88, 3.58, 30.9], [-5.3, 0.76, 30.93], [-3.19, 2.17, 29.92], [-2.72, 4.97, 29.92], [-1.88, 0.99, 29.08], [-4.03, 3.79, 29.1], [-4.87, 5.4, 28.3], [-5.32, 2.56, 28.38], [-3.27, 3.95, 27.23], [-2.72, 1.14, 27.21], [-1.87, 2.81, 26.47], [-4.18, 5.55, 26.41], [-5.05, 1.59, 25.77], [-5.54, 4.32, 25.7], [-7.47, 2.38, 37.78], [-7.07, 5.18, 37.78], [-6.31, 1.11, 36.95], [-8.22, 3.9, 36.95], [-9.23, 5.51, 36.13], [-9.61, 2.71, 36.13], [-7.48, 4.16, 35.15], [-7.05, 1.37, 35.15], [-6.17, 2.96, 34.35], [-8.36, 0.16, 34.35], [-9.21, 1.75, 33.51], [-9.62, 4.54, 33.51], [-7.46, 0.39, 32.57], [-7.07, 3.18, 32.57], [-6.19, 4.77, 31.73], [-8.34, 1.98, 31.74], [-9.22, 3.55, 30.93], [-9.65, 0.79, 30.9], [-7.47, 2.18, 29.98], [-7.05, 4.97, 29.98], [-6.17, 0.97, 29.18], [-8.35, 3.76, 29.18], [-9.2, 5.36, 28.38], [-9.65, 2.6, 28.29], [-7.45, 4.0, 27.46], [-7.08, 1.21, 27.47], [-6.22, 2.79, 26.66], [-8.3, 5.58, 26.66], [-8.99, 1.52, 25.7], [-9.48, 4.38, 25.77], [-11.77, 2.38, 37.78], [-11.37, 5.18, 37.78], [-10.61, 1.11, 36.95], [-12.53, 3.9, 36.95], [-0.62, 5.51, 36.13], [-1.0, 2.71, 36.13], [-11.78, 4.16, 35.15], [-11.35, 1.37, 35.15], [-10.47, 2.96, 34.35], [-12.66, 0.16, 34.35], [-0.6, 1.75, 33.51], [-1.01, 4.54, 33.51], [-11.76, 0.39, 32.57], [-11.37, 3.18, 32.57], [-10.49, 4.77, 31.73], [-12.64, 1.98, 31.74], [-0.58, 3.58, 30.89], [-1.03, 0.78, 30.89], [-11.81, 2.17, 29.92], [-11.34, 4.97, 29.92], [-10.5, 1.0, 29.09], [-12.64, 3.78, 29.08], [-0.53, 5.44, 28.29], [-1.08, 2.64, 28.29], [-11.8, 3.94, 27.21], [-11.25, 1.16, 27.23], [-10.35, 2.76, 26.41], [-12.65, 0.02, 26.47], [-0.48, 1.69, 25.69], [-1.13, 4.49, 25.7]], "relaxed_positions_A": [[-9.68, 1.86, 7.02], [-11.29, 2.79, 7.65], [-8.06, 0.93, 8.31], [-11.3, 2.79, 9.62], [-8.06, 0.93, 10.27], [-9.68, 1.86, 10.92], [-8.07, 0.93, 12.23], [-9.68, 1.86, 12.89], [-11.3, 2.8, 13.54], [-9.68, 1.86, 14.86], [-11.3, 2.8, 15.52], [-8.07, 0.93, 16.18], [-11.3, 2.8, 17.5], [-8.07, 0.93, 18.16], [-9.68, 1.86, 18.82], [-8.07, 0.92, 20.12], [-9.77, 1.89, 20.79], [-11.37, 2.78, 21.35], [-9.68, 1.84, 22.91], [-9.51, 5.58, 23.25], [-8.0, 1.03, 23.98], [-11.3, 4.66, 7.02], [-12.91, 5.59, 7.65], [-9.68, 3.73, 8.31], [-12.91, 5.59, 9.62], [-9.68, 3.73, 10.27], [-11.3, 4.66, 10.92], [-9.68, 3.73, 12.23], [-11.3, 4.66, 12.89], [0.0, 5.59, 13.54], [-11.3, 4.66, 14.86], [0.0, 5.59, 15.52], [-9.68, 3.73, 16.18], [0.0, 5.59, 17.5], [-9.68, 3.73, 18.16], [-11.3, 4.66, 18.82], [-9.69, 3.74, 20.14], [-11.37, 4.64, 20.87], [-0.05, 0.01, 21.45], [-11.12, 4.67, 23.18], [-10.96, 2.75, 24.36], [-9.29, 3.76, 24.15], [-6.45, 1.86, 7.02], [-8.07, 2.79, 7.65], [-4.84, 0.93, 8.31], [-8.07, 2.79, 9.62], [-4.84, 0.93, 10.27], [-6.45, 1.86, 10.92], [-4.84, 0.93, 12.23], [-6.46, 1.86, 12.89], [-8.07, 2.8, 13.54], [-6.46, 1.86, 14.86], [-8.07, 2.8, 15.52], [-4.84, 0.93, 16.18], [-8.07, 2.8, 17.5], [-4.84, 0.93, 18.16], [-6.46, 1.86, 18.82], [-4.83, 0.94, 20.14], [-6.45, 1.86, 20.69], [-8.12, 2.79, 21.39], [-6.5, 1.9, 22.6], [-6.51, 0.03, 23.25], [-5.24, 0.97, 24.14], [-8.07, 4.66, 7.02], [-9.68, 5.59, 7.65], [-6.45, 3.73, 8.31], [-9.68, 5.59, 9.62], [-6.45, 3.73, 10.27], [-8.07, 4.66, 10.92], [-6.46, 3.73, 12.23], [-8.07, 4.66, 12.89], [-9.68, 5.59, 13.54], [-8.07, 4.66, 14.86], [-9.68, 5.59, 15.52], [-6.46, 3.73, 16.18], [-9.68, 5.59, 17.5], [-6.46, 3.73, 18.16], [-8.07, 4.66, 18.82], [-6.46, 3.71, 20.12], [-8.07, 4.66, 20.69], [-9.71, 0.01, 21.44], [-8.02, 4.7, 22.6], [-8.02, 2.82, 23.25], [-6.53, 3.82, 23.98], [-3.23, 1.86, 7.02], [-4.84, 2.79, 7.65], [-1.61, 0.93, 8.31], [-4.84, 2.79, 9.62], [-1.61, 0.93, 10.27], [-3.23, 1.86, 10.92], [-1.61, 0.93, 12.23], [-3.23, 1.86, 12.89], [-4.84, 2.8, 13.54], [-3.23, 1.86, 14.86], [-4.84, 2.8, 15.52], [-1.61, 0.93, 16.18], [-4.84, 2.8, 17.5], [-1.61, 0.93, 18.16], [-3.23, 1.86, 18.82], [-1.59, 0.95, 20.12], [-3.16, 1.85, 20.88], [-4.82, 2.81, 21.44], [-3.4, 1.88, 23.17], [-3.57, 5.54, 24.36], [-2.09, 0.85, 25.05], [-4.84, 4.66, 7.02], [-6.45, 5.59, 7.65], [-3.22, 3.73, 8.31], [-6.46, 5.59, 9.62], [-3.22, 3.73, 10.27], [-4.84, 4.66, 10.92], [-3.23, 3.73, 12.23], [-4.84, 4.66, 12.89], [-6.46, 5.59, 13.54], [-4.84, 4.66, 14.86], [-6.46, 5.59, 15.52], [-3.23, 3.73, 16.18], [-6.46, 5.59, 17.5], [-3.23, 3.73, 18.16], [-4.84, 4.66, 18.82], [-3.21, 3.71, 20.15], [-4.76, 4.68, 20.79], [-6.41, 5.59, 21.39], [-4.84, 4.63, 22.91], [-5.02, 2.78, 23.25], [-4.25, 3.17, 24.87], [-12.91, 1.86, 7.02], [-1.61, 2.79, 7.65], [-11.29, 0.93, 8.31], [-1.61, 2.79, 9.62], [-11.29, 0.93, 10.27], [-12.91, 1.86, 10.92], [-11.3, 0.93, 12.23], [0.0, 1.86, 12.89], [-1.61, 2.8, 13.54], [0.0, 1.86, 14.86], [-1.61, 2.8, 15.52], [-11.3, 0.93, 16.18], [-1.61, 2.8, 17.5], [-11.3, 0.93, 18.16], [0.0, 1.86, 18.82], [-11.31, 0.91, 20.15], [-0.02, 1.86, 20.8], [-1.56, 2.81, 21.45], [-12.33, 1.54, 24.2], [-12.03, 5.43, 24.61], [-10.28, 0.37, 24.87], [-1.61, 4.66, 7.02], [-3.23, 5.59, 7.65], [-12.91, 3.73, 8.31], [-3.23, 5.59, 9.62], [-12.91, 3.73, 10.27], [-1.61, 4.66, 10.92], [0.0, 3.73, 12.23], [-1.61, 4.66, 12.89], [-3.23, 5.59, 13.54], [-1.61, 4.66, 14.86], [-3.23, 5.59, 15.52], [0.0, 3.73, 16.18], [-3.23, 5.59, 17.5], [0.0, 3.73, 18.16], [-1.61, 4.66, 18.82], [-0.02, 3.75, 20.12], [-1.6, 4.65, 20.8], [-3.15, 5.58, 21.35], [-2.19, 4.33, 24.2], [-2.5, 2.64, 24.61], [-12.44, 3.64, 25.05], [-3.16, 2.39, 37.82], [-2.77, 5.19, 37.82], [-2.01, 1.12, 36.99], [-3.92, 3.91, 36.99], [-4.93, 5.52, 36.17], [-5.3, 2.72, 36.18], [-3.17, 4.17, 35.2], [-2.74, 1.38, 35.19], [-1.87, 2.97, 34.4], [-4.06, 0.17, 34.39], [-4.91, 1.76, 33.55], [-5.32, 4.56, 33.55], [-3.15, 0.4, 32.61], [-2.76, 3.19, 32.61], [-1.88, 4.78, 31.78], [-4.04, 1.99, 31.78], [-4.87, 3.59, 30.95], [-5.31, 0.77, 30.97], [-3.19, 2.18, 29.97], [-2.71, 4.97, 29.97], [-1.88, 0.99, 29.13], [-4.02, 3.8, 29.14], [-4.87, 5.4, 28.35], [-5.35, 2.58, 28.44], [-3.26, 3.96, 27.28], [-2.71, 1.14, 27.27], [-1.87, 2.81, 26.52], [-4.16, 5.57, 26.46], [-5.0, 1.6, 25.82], [-5.51, 4.32, 25.77], [-7.47, 2.39, 37.82], [-7.07, 5.19, 37.82], [-6.31, 1.12, 36.99], [-8.22, 3.91, 36.99], [-9.23, 5.52, 36.17], [-9.61, 2.72, 36.18], [-7.48, 4.17, 35.2], [-7.05, 1.38, 35.19], [-6.17, 2.97, 34.4], [-8.36, 0.17, 34.39], [-9.21, 1.76, 33.55], [-9.62, 4.56, 33.55], [-7.46, 0.4, 32.61], [-7.07, 3.19, 32.61], [-6.19, 4.78, 31.78], [-8.34, 1.99, 31.78], [-9.21, 3.56, 30.97], [-9.65, 0.8, 30.95], [-7.49, 2.17, 30.02], [-7.04, 4.97, 30.02], [-6.18, 0.97, 29.22], [-8.35, 3.76, 29.22], [-9.18, 5.37, 28.44], [-9.66, 2.61, 28.35], [-7.48, 3.99, 27.49], [-7.05, 1.2, 27.49], [-6.2, 2.79, 26.7], [-8.32, 5.58, 26.7], [-9.02, 1.52, 25.78], [-9.52, 4.4, 25.82], [-11.77, 2.39, 37.82], [-11.37, 5.19, 37.82], [-10.61, 1.12, 36.99], [-12.53, 3.91, 36.99], [-0.62, 5.52, 36.17], [-1.0, 2.72, 36.18], [-11.78, 4.17, 35.2], [-11.35, 1.38, 35.19], [-10.47, 2.97, 34.4], [-12.66, 0.17, 34.39], [-0.6, 1.76, 33.55], [-1.02, 4.56, 33.55], [-11.76, 0.4, 32.61], [-11.37, 3.19, 32.61], [-10.49, 4.78, 31.78], [-12.64, 1.99, 31.78], [-0.58, 3.59, 30.94], [-1.04, 0.79, 30.94], [-11.82, 2.18, 29.97], [-11.34, 4.97, 29.97], [-10.51, 1.0, 29.14], [-12.64, 3.78, 29.13], [-0.53, 5.43, 28.35], [-1.09, 2.63, 28.35], [-11.81, 3.94, 27.27], [-11.26, 1.16, 27.28], [-10.37, 2.77, 26.46], [-12.66, 0.02, 26.52], [-0.49, 1.68, 25.74], [-1.12, 4.47, 25.74]], "largest_force_eV_per_A": 0.033}, "notes_on_the_results": {"warnings": ["The joined cell has rearranged, moving an atom of Li in Li₂O by 1.6 Å, and another search could end elsewhere.", "The crystals have begun to react or mix, and the values include that. These atoms have lost at least half of their shortest bonds to their own crystal, and are bonded to the other: 2 Li of Li₂O (from O to O)."]}, "run_times": ["structure search with the learned potential PET-MAD and D3 (258 atoms): 1,325 s on 16 vCPUs (AMD EPYC).", "r²SCAN+rVV10 potentials and edges of a bulk crystal in our DFT code (3 atoms): 4 s on 16 vCPUs (AMD EPYC).", "HSE06 band edges of a bulk crystal in our DFT code (3 atoms): 4 s on 16 vCPUs (AMD EPYC).", "r²SCAN+rVV10 relaxation of a slab in our DFT code, 3 runs (90 to 258 atoms): 74 to 735 s each on 16 vCPUs (AMD EPYC).", "r²SCAN+rVV10 single point of a slab in our DFT code (258 atoms): 349 s on 60 vCPUs (Intel Xeon).", "r²SCAN+rVV10 single point of a slab in our DFT code, 2 runs (90 to 168 atoms): 90 to 143 s each on 16 vCPUs (AMD EPYC)."]}